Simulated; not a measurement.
{"formula": "Sc3Ni6In2", "space_group": "Im-3m", "property": "orbital make-up of the electronic states", "method": {"name": "r²SCAN, with Löwdin's projections of the states", "program": "our DFT code", "known_error": "In our tests on 61 crystals, our DFT code and VASP agreed within 0.05 eV on a centre and 1 point on a share nine times in ten, but another choice of orbitals often changes a share by 10 to 60% of itself, and typically moves a centre by 0.1 eV, or by 0.3 for an early metal's d and 0.7 for a metal's p."}, "notes": ["Our DFT code projects the states on free atoms' orbitals, made orthogonal by Löwdin's method, and our own script averages over energy, so counts and shares are approximate.", "A shell's centre is the mean energy of the middle 80% of its filled states, over all its element's atoms, and its marks are the means around their 10% and 90% points. Its count includes its share of the bonds, so a formally empty shell has one too.", "Energies are from the Fermi level, and states are counted down to −12 eV, or −17 for Sc 3d, In 5s and In 5p. A shell may have gaps between its marks, so its centre is a mean and needn't be a level. Weight in a distant band can pull a mark far out, and the centre too.", "Densities of states are of both spins, and are converged to about 5%, except beside narrow peaks and in dips. Those at the Fermi level are averaged over about 0.1 eV, so beside a steep edge they take in its tail.", "The rest of the states lies in shells that aren't named, such as most elements' outer s, or in no orbital, as between the atoms. Most metals' empty p shells aren't projected on, so their neighbours' counts and shares take in part of that weight.", "The d shell of Sc is wide enough to take in part of the neighbours' states, so its weight in the filled states and at the Fermi level can be too high.", "These states are calculated without spin–orbit coupling, which would split In 5p."], "values": {"filled_shells": {"Sc 3d": {"electrons_per_atom": 1.9, "centre_eV": -2.07, "lower_mark_eV": -4.7, "upper_mark_eV": -0.4}, "Ni 3d": {"electrons_per_atom": 8.9, "centre_eV": -2.05, "lower_mark_eV": -3.4, "upper_mark_eV": -0.9}, "In 5s": {"electrons_per_atom": 1.3, "centre_eV": -6.61, "lower_mark_eV": -8.4, "upper_mark_eV": -2.4}, "In 5p": {"electrons_per_atom": 2.7, "centre_eV": -3.24, "lower_mark_eV": -5.7, "upper_mark_eV": -0.7}}, "states_at_the_fermi_level_per_eV_per_atom": 0.59, "mean_states_per_eV_per_atom_in_ranges_from_the_fermi_level": {"−1.5 to 0 eV": 1.27, "−0.3 to 0 eV": 0.61, "0 to 0.3 eV": 0.58, "0 to 1.5 eV": 0.66}, "shares_at_the_fermi_level_percent": {"Ni 3d": 42, "Sc 3d": 28, "In 5p": 16, "In 5s": 1, "the rest": 14}, "states_at_the_fermi_level_per_eV_per_atom_of_its_element": {"Sc 3d": 0.6, "Ni 3d": 0.45, "In 5s": 0.02, "In 5p": 0.5}}, "structure": {"cell": {"a": 8.818}, "sites": [["Sc", "12e", 0.2938, 0, 0], ["Ni", "24h", 0, 0.3507, 0.3507], ["In", "8c", 0.25, 0.25, 0.25]], "relaxed_in": "r²SCAN", "starting_structure": "a guess, made by putting other elements into a known structure and scaling its cell"}, "ground_state": {"method": "r²SCAN", "program": "our DFT code", "energy_above_hull_meV_per_atom": 78, "magnetic_order": "none"}, "notes_on_the_results": {"notes": ["Within 1.5 eV of the Fermi level the density of states, per eV and atom and averaged over about 0.1 eV, is highest (3.03) at −1.25 eV. It stays above half of that from −2.12 to −0.98 eV, which reaches beyond those 1.5 eV. Within 1.5 eV of the Fermi level it is lowest (0.25) at −0.75 eV."]}, "run_times": {"this_property": ["Our DFT code, r²SCAN single point with density of states (22 atoms, 6×6×6 k-mesh, 11×11×11 k-mesh for the density of states): 59 s on 16 vCPUs (Intel Xeon)."]}}